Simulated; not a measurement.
{"property": "segregation of a dopant, solute or vacancy to a planar fault", "host": "RhAl", "host_structure": "B2", "fault": "antiphase boundary on (1 1 0), with a shift of 1/2[1 -1 1]", "guest": "Ru on a site of Al", "series": ["Guests on sites of Al at the antiphase boundary on (1 1 0), with a shift of 1/2[1 -1 1] in B2 RhAl"], "definition": "A segregation energy is that of the cell with the guest at a site, less that with it at the reference, 11.6 Å from the fault's middle. A negative one means that the fault binds the guest. As the clean fault relaxed, its two sides moved 0.8 Å sideways from the ideal structure's.", "method": "r²SCAN, with plane waves and PAW, in a fixed periodic cell of 132 sites, in which the faults lie 23 Å apart and the guest 8.4 Å from its images. The learned potential PET-MAD, which knows no charge, relaxed 15 starts, with the guest or its neighbours pushed off each site. r²SCAN relaxed every atom, from each ideal site, keeping each start's symmetry. The plane waves faded out smoothly about a cutoff of 450 eV, with Gaussian smearing of 0.2 eV, and energies are taken to zero width. It was relaxed on 3×3×1 k-points, and its energy is on 9×8×2. The DFT code's search for lower electronic states ran on each final structure, on the coarser mesh, and included magnetic ones. PBEsol and RPBE repeated the main sites as single points on r²SCAN's structures, at 360 and 360 eV. The structures were scaled by 0.998 for PBEsol and 1.014 for RPBE, which brings the pure host to that functional's own volume. There is no spin–orbit coupling, and no vibration or temperature. Neighbours are listed out to 3.15 Å, or to 1.22 times the nearest one's distance if that is more.", "known_errors": "These segregation energies haven't been checked against measurements. Wider or longer cells, or denser k-meshes, moved the energies of ten substitutional solutes in nonmagnetic elemental metals by 0.005 eV (5%) on average, and at most by 0.02. Larger cells weren't tried in compounds. A search with three times the starts and no symmetry changed one of 13 cases drawn at random, none of them an interstitial, by over 0.01 eV. That was Ni in TiN, by 0.06, which can leave its site in several directions. A metal's expansion is an estimate, corrected by the finer mesh's stress and a guessed stiffness, and can differ by 0.05 Å from its relaxed structure's.", "doubts": ["Some of these results are doubtful; see the notes after them."], "segregation_energy_on_the_site_nearest_the_fault's_middle_eV": {"r2SCAN": -0.524, "PBEsol": -0.632, "RPBE": -0.542}, "agreement": "The methods agree on the sign. They span 0.108, or 19% of their mean size.", "sites": [{"height_ang": 1.07, "segregation_energy_eV": {"r2SCAN": -0.524, "PBEsol": -0.632, "RPBE": -0.542}, "r2SCAN": {"without_the_guest": {"neighbours_ang": "1 Rh at 2.560, 2 Rh at 2.568, 2 Rh at 2.594, 2 Rh at 2.648, 2 Al at 2.847, 1 Al at 2.946, 2 Al at 2.979, 1 Al at 3.026", "bader_charge_e": 2.0}, "neighbours_ang": "1 Rh at 2.535, 2 Rh at 2.583, 1 Rh at 2.660, 1 Rh at 2.666, 2 Al at 2.712, 2 Rh at 2.763, 1 Al at 2.957, 1 Al at 2.969, 1 Al at 3.075, 1 Al at 3.094", "move_off_the_site_ang": 0.16, "bader_charge_e": -0.19, "moment_muB": 1.5, "segregation_on_the_coarser_mesh_eV": -0.581}}, {"height_ang": 3.18, "segregation_energy_eV": {"r2SCAN": -0.12, "PBEsol": -0.131, "RPBE": -0.092}, "r2SCAN": {"without_the_guest": {"neighbours_ang": "2 Rh at 2.518, 4 Rh at 2.580, 2 Rh at 2.621, 1 Al at 2.946, 2 Al at 2.979, 1 Al at 2.987, 1 Al at 3.003, 1 Al at 3.026", "bader_charge_e": 2.14}, "neighbours_ang": "2 Rh at 2.559, 2 Rh at 2.611, 2 Rh at 2.615, 2 Rh at 2.670, 1 Al at 2.940, 2 Al at 2.981, 1 Al at 2.984, 1 Al at 3.007, 1 Al at 3.017", "move_off_the_site_ang": 0.02, "bader_charge_e": 0.16, "moment_muB": 1.88, "segregation_on_the_coarser_mesh_eV": -0.167}}, {"height_ang": 5.31, "segregation_energy_eV": {"r2SCAN": 0.11}, "r2SCAN": {"without_the_guest": {"neighbours_ang": "2 Rh at 2.539, 4 Rh at 2.580, 2 Rh at 2.595, 3 Al at 2.979, 2 Al at 2.986, 1 Al at 3.003", "bader_charge_e": 2.15}, "neighbours_ang": "2 Rh at 2.595, 4 Rh at 2.620, 2 Rh at 2.636, 1 Al at 2.964, 3 Al at 2.974, 1 Al at 2.996, 1 Al at 3.011", "move_off_the_site_ang": 0.01, "bader_charge_e": 0.15, "moment_muB": 2.01, "segregation_on_the_coarser_mesh_eV": 0.069}}, {"height_ang": 9.53, "segregation_energy_eV": {"r2SCAN": 0.021}, "r2SCAN": {"without_the_guest": {"neighbours_ang": "2 Rh at 2.570, 6 Rh at 2.580, 5 Al at 2.979, 1 Al at 2.984", "bader_charge_e": 2.15}, "neighbours_ang": "6 Rh at 2.626, 2 Rh at 2.631, 4 Al at 2.971, 2 Al at 2.979", "move_off_the_site_ang": 0.0, "bader_charge_e": 0.12, "moment_muB": 1.97, "segregation_on_the_coarser_mesh_eV": 0.005}}, {"height_ang": 11.64, "role": "the reference", "stands_at_eV": 0.0, "r2SCAN": {"without_the_guest": {"neighbours_ang": "8 Rh at 2.579, 6 Al at 2.979", "bader_charge_e": 2.15}, "neighbours_ang": "8 Rh at 2.629, 2 Al at 2.968, 4 Al at 2.974", "move_off_the_site_ang": 0.0, "bader_charge_e": 0.12, "moment_muB": 1.96}}], "relaxation_volume_at_the_reference_from_the_cell's_pressure_r2SCAN_ang3": 4.5, "clean_fault_r2SCAN": {"energy_mJ_per_m2": 744, "expansion_along_the_normal_ang": 0.2, "volume_for_each_site_ang3": 13.33}, "perfect_crystal_r2SCAN": {"space_group": "Pm-3m (221)", "unstrained_cell_to_which_the_indices_refer": {"a_ang": 2.979, "b_ang": 2.979, "c_ang": 2.979, "alpha": 90.0, "beta": 90.0, "gamma": 90.0}, "bulk_modulus_at_fixed_shape_and_sites_GPa": 213}, "structures_r2SCAN": {"about": "The atoms are those nearest the guest, in Å from it, with z along the fault's normal.", "cell_ang": [[0.0, 8.425, 0.0], [-8.936, 0.0, 0.0], [-1.489, 0.828, 23.366]], "at_a_height_of_1.07_ang": ["Ru 0.000 0.000 0.000", "Rh 0.008 1.275 -2.192", "Rh -1.504 -2.081 0.259", "Rh 1.515 -2.080 0.255", "Rh -1.479 2.201 0.212", "Rh 1.490 2.201 0.211", "Al -1.486 -0.898 -2.080", "Al 1.497 -0.896 -2.079", "Rh -1.487 0.006 2.327", "Rh 1.497 0.005 2.323", "Al -2.953 0.062 0.145", "Al 2.965 0.063 0.143", "Al 0.006 2.096 2.250", "Al 0.006 -2.096 2.276", "Rh 0.006 -3.015 -2.165", "Rh -2.960 1.196 -2.158", "Rh 2.975 1.196 -2.160", "Al 0.006 -4.152 0.145", "Al -1.505 3.345 -2.096", "Al 1.516 3.346 -2.097", "Al -2.973 2.115 2.259", "Al 2.984 2.114 2.258", "Al -2.982 -2.102 2.274", "Al 2.993 -2.102 2.272", "Rh 0.006 -0.825 -4.262", "Al 0.006 -0.002 4.384", "Al -1.494 1.271 -4.208", "Al 1.507 1.271 -4.209", "Rh -2.978 -3.014 -2.165", "Rh 2.992 -3.013 -2.165"], "at_the_reference": ["Ru 0.000 0.000 0.000", "Rh 1.518 -2.145 0.000", "Rh 1.518 2.145 -0.001", "Rh -1.518 -2.145 0.001", "Rh -1.518 2.145 0.000", "Rh 1.516 0.000 2.148", "Rh -1.516 0.000 -2.148", "Rh -1.515 0.000 2.150", "Rh 1.515 0.000 -2.150", "Al 2.968 0.000 0.000", "Al -2.968 0.000 0.000", "Al 0.000 -2.099 -2.105", "Al 0.000 2.099 2.105", "Al 0.000 -2.100 2.106", "Al 0.000 2.100 -2.106", "Al 0.000 4.213 0.000", "Al 2.981 -2.108 -2.116", "Al 2.981 2.108 2.116", "Al -2.981 -2.108 -2.116", "Al -2.981 2.108 2.116", "Al 2.981 -2.109 2.116", "Al 2.981 2.109 -2.116", "Al -2.981 -2.109 2.116", "Al -2.981 2.109 -2.116", "Al 0.000 -0.002 4.233", "Al 0.000 0.002 -4.233"]}, "notes_on_the_results": {"doubts": ["In PBEsol the largest moments at the main sites are 0.91, 0 and 0.97 μB, unlike r²SCAN's, so its energies are of another magnetic state."]}, "run_times": ["r²SCAN relaxation of the perfect crystal, in the DFT code (2 atoms): 13 s on 8 vCPUs (AMD EPYC).", "a search of a boundary's structures on the learned potential PET-MAD (22 atoms): 45 s on 16 vCPUs (AMD EPYC).", "r²SCAN relaxation of a fault, with single points of it and of the perfect crystal, in the DFT code (22 atoms): 514 s on 16 vCPUs (AMD EPYC).", "a search of a guest's sites and forms on the learned potential PET-MAD (132 atoms): 41 s on 16 vCPUs (AMD EPYC).", "r²SCAN runs of the wide cell without a guest, in the DFT code, 2 runs (132 atoms): 217 to 329 s each on 16 vCPUs (AMD EPYC).", "r²SCAN relaxation and single point of a guest at one site, in the DFT code, 4 runs (132 atoms): 1,382 to 2,973 s each on 32 vCPUs (AMD EPYC, Intel Xeon).", "r²SCAN relaxation and single point of a guest at one site, in the DFT code (132 atoms): 3,426 s on 16 vCPUs (Intel Xeon 6975P-C).", "PBEsol search for the perfect crystal's volume, in the DFT code (2 atoms): 5 s on 8 vCPUs (AMD EPYC).", "PBEsol single points on r²SCAN's structures, in the DFT code (132 atoms): 899 s on 16 vCPUs (AMD EPYC 9755).", "PBEsol single points on r²SCAN's structures, in the DFT code (132 atoms): 60 s on one H100.", "PBEsol single points on r²SCAN's structures, in the DFT code (132 atoms): 900 s on 32 vCPUs (AMD EPYC 9755).", "RPBE search for the perfect crystal's volume, in the DFT code (2 atoms): 7 s on 8 vCPUs (AMD EPYC).", "RPBE single points on r²SCAN's structures, in the DFT code (132 atoms): 993 s on 16 vCPUs (Intel Xeon Platinum 8488C).", "RPBE single points on r²SCAN's structures, in the DFT code, 2 runs (132 atoms): 814 to 971 s each on 32 vCPUs (AMD EPYC 9755, Intel Xeon)."]}